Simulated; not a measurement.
{"reaction": "MoI4 + SiH2Cl2 → Mo(SiHCl2)I3 + HI", "what": "Silylation in the gas: the SiHCl2 of SiH2Cl2 takes the place of I on Mo, and that leaves with its H.", "about": "One reaction of two uncharged molecules in the gas. The first is a precursor for atomic layer or chemical vapour deposition, a fragment of one or the product of its earlier exchanges, and the other a co-reactant, etchant, by-product or radical that it may meet. Such reactions run where doses overlap, and are only analogues of those on a surface. The reaction was listed by rule, so the same pair may react faster in another way, and its molecules may never have been made. Each is taken as a monomer, though some, such as BH3 and many of Al's, dimerise. Formulas show which atoms are joined, and no multiple bonds.", "method": {"program": "PySCF 2.15.1, in Gaussian basis sets with density fitting. Elements beyond Kr have scalar-relativistic core potentials, and lighter ones no relativity.", "search": "The learned potential OrbMol-v2 searched each molecule's shapes, conformers and spins. It sought the path from random guesses with the bonds half made, and by drawing the free molecules together, and followed each saddle down on both sides. Isomers of one complex are taken to interconvert freely.", "structures": "The lowest few forms of each molecule and the lowest path's saddles were relaxed in ωB97X-D3(BJ), in def2-TZVP with def2-SVP on C and H. So were that path's intermediates, and the reactants' complex and the deepest one where the potential binds them by over 34 kJ/mol, in one whole spin. That functional also gave the harmonic vibrations (by finite differences), the dipoles, the Mayer bond orders and the Hirshfeld charges, whose free atoms are spherical, spin-restricted Hartree–Fock ones. A structure that is marked as repeated is ωB97X-V's instead, as are its vibrations.", "energies": "Single points on those structures in def2-TZVPD, with no counterpoise correction. ωB97M-V is the main method, and each molecule has the spin that is lowest in it. Open shells are unrestricted, and so is a singlet saddle, pair's complex or molecule with a partly filled d shell, where ωB97X-D3(BJ) finds that lower. Those states were tested for stability only in that functional, from which the others start. The d⁰ molecules of Cr, Ru and Os were tested too, unless a doubt says otherwise, but are taken as open shells only where all four functionals prefer that by 8 kJ/mol or more, since exact exchange favours it. Other singlet molecules are restricted and untested. r²SCAN has no exact exchange, and usually puts barriers too low. Spin–orbit coupling is left out, but for the levels of free O, OH and halogen atoms, which are from separate first-order PBE0 runs in our DFT code.", "thermal_terms": "Ideal gases at 1 bar, of rigid rotors with unscaled harmonic vibrations, each in one conformer. The entropy of modes under about 100 cm⁻¹ is damped by Grimme's formula. All the methods share these terms.", "rates": "Transition-state theory from the free reactants over each saddle, with Eckart's tunnelling. That is in series with their meeting, as hard spheres 5 Å across, and with the products' parting, by detailed balance with such a meeting (or for a single product, with its falling apart at kT/h). They're forward rates, in the limit of high pressure, with any complex in a steady state. An error of 10 kJ/mol changes one eightfold at 300 °C. The shared entropies' error can be tenfold too, and isn't in the spread."}, "known_errors": ["Against measurements on small molecules, ωB97M-V missed three of our five marks. Its reaction enthalpies are off by 7 kJ/mol on average (8%) in 27 cases with no transition metal, which passed, and by 20 (24%) in 14 with one, which missed. Its 16 rates of abstraction are off threefold on average, which passed. Its 12 other rates are off twentyfold, and their changes between like cases by 106%, which missed. The worst are its only two of transition metals: Ti(NMe2)4 with NH3 is ten million times too slow, for no known reason, and Fe(CO)4 with H2, which changes spin, 20,000 times too fast. Its 20 activation energies are off by 7 kJ/mol (42%), which missed. In that order CCSD(T), which lacks that Ti case, is off by 6%, 16%, elevenfold, eightfold and 21%. Four more cases have no calculated rate. Nearly all the rates are of silanes and germanes, and none is of Mo, W, Ru, Rh or Ir, nor of an exchange between centres, a silylation, an addition to an oxo or a transfer of O.", "In 47 random cases with a rate, most of them small, a separate search from other random starts gave one over ten times higher in 1 (2%), by 300,000 times, and over ten times lower in 2.", "DFT refines only the potential's lowest saddle for a stage, unless that fails. "], "molecules": {"MoI4": {"spin": "triplet", "other_spins_over_it_kJ_mol": {"singlet, as one determinant that mixes spins (⟨S²⟩ is 1.01 in ωB97M-V), so the pure spin's gap can be twice this": {"ωB97M-V": 33.4, "PW6B95-D3(BJ)": 30.6, "PBE0-D3(BJ)": 33.5, "r²SCAN-D4": 39.8}}, "reacting_bonds": ["Mo–I 2.53 Å, order 1.28"], "charges_e": ["Mo +0.34"], "dipole_D": 0.0, "symmetry_number": 12}, "SiH2Cl2": {"spin": "singlet", "reacting_bonds": ["H–Si 1.47 Å, order 0.94"], "dipole_D": 1.23, "symmetry_number": 2}, "Mo(SiHCl2)I3": {"spin": "triplet", "other_spins_over_it_kJ_mol": {"singlet, as one determinant that mixes spins (⟨S²⟩ is 1.01 in ωB97M-V), so the pure spin's gap can be twice this": {"ωB97M-V": 37.1, "PW6B95-D3(BJ)": 30.8, "PBE0-D3(BJ)": 33.3, "r²SCAN-D4": 35.2}}, "reacting_bonds": ["Mo–Si 2.43 Å, order 1.00"], "charges_e": ["Mo +0.30"], "dipole_D": 2.42, "symmetry_number": 1}, "HI": {"spin": "singlet", "reacting_bonds": ["H–I 1.61 Å, order 0.99"], "dipole_D": 0.51, "symmetry_number": 1}}, "reaction_enthalpy_at_298_K_kJ_mol": {"ωB97M-V": 83.1, "PW6B95-D3(BJ)": 92.0, "PBE0-D3(BJ)": 86.8, "r²SCAN-D4": 99.8, "range": "16.7 kJ/mol, 18% of their mean size", "signs": "agree"}, "of_which_zero_point_kJ_mol": -7.2, "reaction_entropy_at_298_K_J_mol_K": -5.0, "ωB97M-V_reaction_free_energy_at_1_bar_kJ_mol": {"100 °C": 85.4, "200 °C": 86.5, "300 °C": 87.4, "400 °C": 88.3}, "paths": [{"whole_spin": "triplet", "tries": 240, "path": "The lowest found. A lower one may exist.", "stages": [{"repeated": "So it was repeated in ωB97X-V, which gave any structure and vibrations here. ", "saddle_between": "the reactants' complex and the products' complex, by descents in DFT", "imaginary_mode_cm-1": "212i", "enthalpy_over_the_free_reactants_at_298_K_kJ_mol": {"ωB97M-V": 117.9, "PW6B95-D3(BJ)": 102.2, "PBE0-D3(BJ)": 91.3, "r²SCAN-D4": 102.8, "range": "26.6 kJ/mol, 26% of their mean size", "signs": "agree"}, "of_which_zero_point_kJ_mol": -7.4, "entropy_at_298_K_J_mol_K": -157.0, "parting": ["Mo–I 2.90 Å, order 0.70", "H–Si 2.01 Å, order 0.14"], "forming": ["Mo–Si 2.63 Å, order 0.76", "H–I 1.84 Å, order 0.47"], "other_bonds_between_the_two": ["Mo–H 1.86 Å, order 0.31"], "charge_on_the_first_reactants_atoms_e": 0.03, "spin_on_them": 2.0, "structure_Å": "Mo 0.00 0.00 0.00; I 2.41 -0.77 -0.66; I -0.78 -2.17 1.20; I -0.85 0.52 -2.37; I -2.35 1.31 1.09; Cl 0.62 3.74 1.55; Si 1.41 1.89 1.17; H 2.70 2.17 0.52; H -0.54 1.55 0.87; Cl 1.67 0.90 2.95"}], "lowest_complexes_found": [{"what": "the reactants' complex", "enthalpy_over_the_free_reactants_at_298_K_kJ_mol": {"ωB97M-V": -10.8, "PW6B95-D3(BJ)": -16.4, "PBE0-D3(BJ)": -12.5, "r²SCAN-D4": -4.4, "range": "12.0 kJ/mol, 109% of their mean size", "signs": "agree"}, "entropy_at_298_K_J_mol_K": -135.9, "parting": ["Mo–I 2.53 Å, order 1.25", "H–Si 1.47 Å, order 0.94"], "forming": ["Mo–Si 4.62 Å, order 0.00", "H–I 3.40 Å, order 0.00"], "charge_on_the_first_reactants_atoms_e": 0.02, "spin_on_them": 1.99}]}], "rates": {"°C": [100, 200, 300, 400], "log10_rate_constant_cm3_per_molecule_and_s": {"ωB97M-V": [-31.2, -27.6, -25.3, -23.6], "PW6B95-D3(BJ)": [-29.0, -25.9, -23.9, -22.4], "PBE0-D3(BJ)": [-27.5, -24.7, -22.9, -21.5], "r²SCAN-D4": [-29.1, -26.0, -23.9, -22.4], "range": [3.7, 2.9, 2.4, 2.1]}, "ωB97M-V_log10_chance_per_collision": [-21.6, -18.1, -15.8, -14.1], "ωB97M-V_limited_at_300_°C_by": "a saddle", "ωB97M-V_tunnelling_factor_at_the_highest_saddle": [1.0, 1.0, 1.0, 1.0]}, "run_times": ["search over shapes, conformers and spins, with the learned potential OrbMol-v2, 4 runs (2 to 8 atoms): 7 to 38 s each on 4 vCPUs (Intel Xeon).", "ωB97X-D3(BJ) relaxations and vibrations, and single points in four functionals, in PySCF, 2 runs (5 to 8 atoms): 7,653 to 13,043 s each on 16 vCPUs (AMD EPYC).", "ωB97X-D3(BJ) relaxations and vibrations, and single points in four functionals, in PySCF, 2 runs (2 to 5 atoms): 11 to 66 s each on 4 vCPUs (AMD EPYC).", "search for a reaction's path, with the learned potential OrbMol-v2, 2 runs (10 atoms): 244 to 528 s each on 16 vCPUs (AMD EPYC).", "ωB97X-D3(BJ) saddle search and vibrations, and single points in four functionals, in PySCF (10 atoms): 21,072 s on 16 vCPUs (AMD EPYC).", "ωB97X-V saddle search and vibrations, and single points in four functionals, in PySCF (10 atoms): 8,255 s on 32 vCPUs (AMD EPYC).", "ωB97X-D3(BJ) relaxation of a complex, its vibrations, and single points in four functionals, in PySCF (10 atoms): 3,370 s on 16 vCPUs (AMD EPYC)."]}